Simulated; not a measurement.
{"material": "I4/mmm Na₄OI₂(001) on I4/mmm Ba₂ZrO₄(001)", "family": "junctions of semiconductors and insulators", "design": {"substrate": "Ba2ZrO4", "film": "Na4OI2", "fit": 1}, "method": "One abrupt interface between two stoichiometric slabs in vacuum, at 0 K, with the film strained to the substrate. Indices are on the axes of each space group's standard setting. Each crystal was relaxed beforehand in r²SCAN+rVV10 in VASP. The learned potential PET-MAD ranked its faces and endings, and with D3 chose the arrangement, and but for magnetic metals and some other magnets set the film's thinning and inner displacements and each slab's far face, which DFT holds as they are. r²SCAN+rVV10 in our DFT code (PAW, 480 eV, dipole correction) relaxed up to 6 Å on each side of the interface, and the same atoms of each slab alone, for up to three pairs of endings. The values are those of the pair with the highest work of separation less the cost of its two cuts, which is the potential's less what the bare slabs gain in DFT. Band edges are those of the unstrained bulk crystals in HSE06, plus any spin–orbit shift from r²SCAN in VASP, lined up by the atoms' potentials in each slab's middle, and followed to the interface along any field there.", "check_against_measurements": {"summary": "The valence offsets were compared with published measurements on 103 pairs, whatever face was measured, and the conduction offsets on 40, many of them derived from measured gaps. They were 0.91 and 0.93 eV off (root mean square). Half of the valence offsets were within 0.38 eV, but 19 missed by over 1 eV, and the worst by 3.9 eV. Sorted afterwards, those with a face that is said to be made neutral by a partly filled plane, or with a warning of a field, did no better than predicting no change, and those with a gap of over 6 eV were about 1.2 eV off. The work and the dipole are unchecked. About a fifth of the library was added after this comparison: most of its magnets, ordered alloys and semimetals, every crystal of over 24 atoms, and those with Pr, Nd or a noble gas.", "properties": {"valence offset": {"bar": "missed, with a mean error in a change of 0.92 eV, against a bar of 0.35 and 1.76 for predicting no change", "least_change_taken_as_resolved": "0.95 eV"}, "conduction offset": {"bar": "missed, with a mean error in a change of 0.70 eV, against a bar of 0.35 and 1.42 for predicting no change", "least_change_taken_as_resolved": "0.95 eV"}}}, "known_limit": "Our DFT code often warns that a k-mesh, which is shifted off Γ, lacks the crystal's symmetry. For 107 bulk crystals with that warning, the HSE06 gaps were within 0.1 eV of VASP's. Its effect on the slabs is untested.", "warnings": ["Nothing tests how far the two crystals would react in time, or whether this interface could be grown. Other faces, endings or oxygen contents can give very different values."], "substrate": {"formula": "Ba2ZrO4", "space_group": "I4/mmm", "lattice_lengths_A": [4.182, 4.182, 13.431], "face": "(001)", "cells_in_the_ending": 1, "outer_planes_before_relaxing": "BaO, ZrO₂ at 2.1 Å", "on_the_relaxed_bare_face": "each element's outermost atom lies at a depth of 0.0 Å for O, 0.1 Å for Ba and 2.1 Å for Zr", "hse06_gap_eV": 4.61, "r2scan_rvv10_gap_without_spin_orbit_coupling_eV": 3.61, "spin_orbit_coupling_included": true, "bare_ionisation_energy_eV": 4.77, "bare_electron_affinity_eV": 0.16}, "film": {"formula": "Na4OI2", "space_group": "I4/mmm", "lattice_lengths_A": [4.601, 4.601, 15.753], "face": "(001)", "cells_in_the_ending": 1, "outer_planes_before_relaxing": "NaI, Na₂O at 2.4 Å", "on_the_relaxed_bare_face": "each element's outermost atom lies at a depth of 0.0 Å for I, 0.2 Å for Na and 2.4 Å for O", "note": "The lattice lengths are the unstrained crystal's, and the bare levels the strained film's.", "hse06_gap_eV": 3.72, "r2scan_rvv10_gap_without_spin_orbit_coupling_eV": 3.06, "spin_orbit_coupling_included": true, "bare_ionisation_energy_eV": 5.32, "bare_electron_affinity_eV": 1.6}, "fit": "4 cells of Na₄OI₂(001) on 5 of Ba₂ZrO₄(001), with [100] along [2-10], in 87.4 Å² and 189 atoms; the film is strained by +1.6% and +1.6% in the plane and −0.7% along its normal", "values": {"valence_offset_eV": -0.34, "conduction_offset_eV": -1.22, "work_of_separation_J_per_m2": 0.24, "shortest_distance_across_A": 3.27, "interface_dipole_eV": 0.21, "alignment": "staggered (type II), with the lower conduction edge in Na₄OI₂ and the higher valence edge in Ba₂ZrO₄"}, "standard_errors": {}, "definitions": {"valence_offset_eV": "The film's valence edge less the substrate's.", "conduction_offset_eV": "The film's conduction edge less the substrate's.", "work_of_separation_J_per_m2": "The energy to part the interface into two relaxed slabs, with the film still strained.", "shortest_distance_across_A": "The shortest distance between an atom of the substrate and one of the film.", "interface_dipole_eV": "How far joining raises the film's levels against the substrate's, from where a common vacuum level puts them."}, "search": ["the learned potential PET-MAD, with D3's dispersion, relaxed 32 placings, and has a work of separation of 0.28 J/m² for this one", "Ba₂ZrO₄ ends, before relaxing and in one cell of its face, in BaO, ZrO₂ at 2.1 Å", "Na₄OI₂ ends, before relaxing and in one cell of its face, in NaI, Na₂O at 2.4 Å"], "other_endings": [], "bonding": "shortest distance across 3.27 Å (Na–O, the film's atom first); contacts within 1.17 times their covalent radii and 0.7 Å of both atoms' shortest: I–Ba 5.7 per nm² at 3.50–4.07 Å, Na–Ba 4.6 per nm² at 3.74–3.93 Å", "structure": {"cell_A": [[4.182, 8.363, 0.0], [-8.363, 4.182, 0.0], [0.0, 0.0, 56.0]], "symbols": "O Ba Zr O O Ba O O Ba Zr O O Ba O O Ba Zr O O Ba O O Ba Zr O O Ba O O Ba Zr O O Ba O O Ba Zr O O Ba O O Ba Zr O O Ba O O Ba Zr O O Ba O O Ba Zr O O Ba O O Ba Zr O O Ba O O Ba Zr O O Ba O O Ba Zr O O Ba O O Ba Zr O O Ba O O Ba Zr O O Ba O O Ba Zr O O Ba O I Na Na Na O Na I I Na Na Na O Na I I Na Na Na O Na I I Na Na Na O Na I I Na Na Na O Na I I Na Na Na O Na I I Na Na Na O Na I I Na Na Na O Na I I Na Na Na O Na I I Na Na Na O Na I I Na Na Na O Na I I Na Na Na O Na I", "substrate_atoms": 105, "positions_from_the_learned_potential_A": [[-4.19, 4.19, 7.43], [-2.09, 6.28, 7.55], [-4.18, 4.18, 9.5], [-2.1, 4.18, 9.5], [-4.19, 6.27, 9.5], [-2.09, 6.27, 11.5], [-4.19, 4.19, 11.65], [-2.09, 6.27, 14.11], [-4.18, 4.18, 14.24], [-2.09, 6.27, 16.23], [-4.18, 6.27, 16.23], [-2.09, 4.18, 16.23], [-4.18, 4.18, 18.21], [-2.09, 6.27, 18.35], [-4.18, 4.16, 20.84], [-2.09, 6.26, 20.96], [-4.19, 4.19, 23.0], [-2.1, 4.17, 22.96], [-4.18, 6.28, 22.95], [-2.09, 6.29, 24.91], [-4.31, 4.33, 25.07], [-4.19, 8.37, 7.43], [-2.09, 10.46, 7.55], [-4.18, 8.37, 9.5], [-2.1, 8.36, 9.5], [-4.19, 10.46, 9.5], [-2.09, 10.45, 11.5], [-4.19, 8.37, 11.65], [-2.09, 10.45, 14.11], [-4.18, 8.36, 14.24], [-2.09, 10.45, 16.23], [-4.18, 10.45, 16.23], [-2.09, 8.36, 16.23], [-4.18, 8.36, 18.21], [-2.09, 10.45, 18.35], [-4.22, 8.36, 20.83], [-2.07, 10.45, 20.95], [-4.16, 8.37, 22.98], [-2.06, 8.36, 22.9], [-4.19, 10.46, 22.94], [-2.1, 10.5, 24.92], [-3.94, 8.46, 25.04], [4.17, 8.37, 7.43], [-6.27, 6.28, 7.55], [-0.0, 0.0, 9.5], [-6.28, 4.18, 9.5], [-0.01, 2.09, 9.5], [-6.28, 6.27, 11.5], [-0.01, 0.01, 11.65], [-6.27, 6.27, 14.11], [0.0, 0.0, 14.24], [-6.27, 6.27, 16.23], [0.0, 2.09, 16.23], [-6.27, 4.18, 16.23], [0.0, 0.0, 18.21], [-6.27, 6.27, 18.35], [-4.15, 12.5, 20.75], [-6.25, 6.29, 20.95], [-8.36, 4.18, 22.87], [-6.28, 4.16, 22.93], [0.02, 2.08, 22.83], [-6.35, 6.24, 24.92], [-0.08, 0.08, 24.93], [-0.01, 4.19, 7.43], [2.09, 6.28, 7.55], [-0.0, 4.18, 9.5], [2.09, 4.18, 9.5], [-0.01, 6.27, 9.5], [2.09, 6.27, 11.5], [-0.01, 4.19, 11.65], [2.09, 6.27, 14.11], [0.0, 4.18, 14.24], [2.09, 6.27, 16.23], [-0.0, 6.27, 16.23], [2.09, 4.18, 16.23], [0.0, 4.18, 18.21], [2.09, 6.27, 18.35], [0.03, 4.19, 20.82], [2.09, 6.25, 20.94], [-0.0, 4.17, 22.98], [-6.26, 8.36, 23.08], [0.01, 6.24, 22.94], [2.14, 6.31, 24.88], [-0.11, 3.99, 25.03], [-0.01, 8.37, 7.43], [-2.09, 2.09, 7.55], [-0.0, 8.37, 9.5], [2.09, 8.36, 9.5], [-0.01, 10.46, 9.5], [-2.09, 2.09, 11.5], [-0.01, 8.37, 11.65], [-2.09, 2.09, 14.11], [0.0, 8.36, 14.24], [-2.09, 2.09, 16.23], [0.0, 10.45, 16.23], [2.09, 8.36, 16.23], [0.0, 8.36, 18.21], [-2.09, 2.09, 18.35], [0.0, 8.38, 20.8], [-2.11, 2.1, 20.95], [0.01, 8.35, 22.96], [2.09, 8.36, 22.85], [0.0, 10.45, 23.07], [-2.06, 2.03, 24.9], [0.12, 8.19, 25.01], [0.28, 10.21, 48.57], [-2.86, 9.16, 48.4], [-0.76, 8.13, 46.18], [-1.82, 11.26, 46.18], [-2.85, 9.17, 46.17], [-2.86, 9.17, 43.94], [0.28, 10.21, 43.81], [-2.86, 9.17, 40.74], [0.28, 10.21, 40.6], [-1.81, 11.26, 38.36], [-0.77, 8.12, 38.36], [0.28, 10.21, 38.36], [0.28, 10.21, 36.12], [-2.86, 9.17, 35.99], [0.28, 10.21, 32.92], [-2.86, 9.17, 32.78], [-0.78, 8.15, 30.61], [-1.84, 11.26, 30.53], [-2.88, 9.16, 30.55], [-0.68, 3.01, 28.31], [0.27, 10.2, 28.18], [-1.81, 6.03, 48.57], [-4.95, 4.98, 48.4], [-2.85, 3.95, 46.18], [-3.91, 7.08, 46.18], [-4.94, 4.99, 46.17], [-4.95, 4.99, 43.94], [-1.81, 6.03, 43.81], [-4.95, 4.99, 40.74], [-1.81, 6.03, 40.6], [-3.9, 7.08, 38.36], [-2.86, 3.94, 38.36], [-1.81, 6.03, 38.36], [-1.81, 6.03, 36.12], [-4.95, 4.99, 35.99], [-1.81, 6.03, 32.92], [-4.95, 4.99, 32.78], [-2.86, 3.91, 30.58], [-3.93, 7.06, 30.59], [-4.94, 4.97, 30.51], [1.22, 7.19, 28.38], [-1.8, 6.05, 28.36], [-3.91, 12.3, 48.57], [1.33, 7.07, 48.4], [-4.94, 10.22, 46.18], [2.37, 9.17, 46.18], [1.33, 7.08, 46.17], [1.32, 7.08, 43.94], [-3.9, 12.31, 43.81], [1.32, 7.08, 40.74], [-3.9, 12.3, 40.6], [2.37, 9.17, 38.36], [-4.95, 10.21, 38.36], [-3.9, 12.3, 38.36], [-3.9, 12.3, 36.12], [1.32, 7.08, 35.99], [-3.9, 12.3, 32.92], [1.32, 7.08, 32.78], [-4.95, 10.23, 30.57], [2.4, 9.18, 30.57], [1.32, 7.1, 30.57], [-4.83, 4.86, 28.25], [-3.87, 12.25, 28.19], [-6.0, 8.12, 48.57], [-0.76, 2.89, 48.4], [-7.03, 6.04, 46.18], [0.27, 4.99, 46.18], [-0.76, 2.9, 46.17], [-0.77, 2.9, 43.94], [-5.99, 8.12, 43.81], [-0.77, 2.9, 40.74], [-5.99, 8.12, 40.6], [0.28, 4.99, 38.36], [-7.04, 6.03, 38.36], [-5.99, 8.12, 38.36], [-5.99, 8.12, 36.12], [-0.77, 2.9, 35.99], [-5.99, 8.12, 32.92], [-0.77, 2.9, 32.78], [-7.03, 6.0, 30.52], [0.3, 4.99, 30.61], [-0.75, 2.9, 30.54], [-3.0, 9.05, 28.33], [-6.05, 8.19, 28.17]], "relaxed_positions_A": [[-4.19, 4.19, 7.43], [-2.09, 6.28, 7.55], [-4.18, 4.18, 9.5], [-2.1, 4.18, 9.5], [-4.19, 6.27, 9.5], [-2.09, 6.27, 11.5], [-4.19, 4.19, 11.65], [-2.09, 6.27, 14.11], [-4.18, 4.18, 14.24], [-2.09, 6.27, 16.23], [-4.18, 6.27, 16.23], [-2.09, 4.18, 16.23], [-4.18, 4.18, 18.21], [-2.09, 6.27, 18.35], [-4.18, 4.17, 20.85], [-2.09, 6.27, 20.96], [-4.19, 4.19, 23.0], [-2.1, 4.18, 22.98], [-4.18, 6.28, 22.97], [-2.08, 6.29, 24.91], [-4.32, 4.31, 25.08], [-4.19, 8.37, 7.43], [-2.09, 10.46, 7.55], [-4.18, 8.37, 9.5], [-2.1, 8.36, 9.5], [-4.19, 10.46, 9.5], [-2.09, 10.45, 11.5], [-4.19, 8.37, 11.65], [-2.09, 10.45, 14.11], [-4.18, 8.36, 14.24], [-2.09, 10.45, 16.23], [-4.18, 10.45, 16.23], [-2.09, 8.36, 16.23], [-4.18, 8.36, 18.21], [-2.09, 10.45, 18.35], [-4.2, 8.36, 20.84], [-2.08, 10.45, 20.95], [-4.16, 8.37, 22.99], [-2.07, 8.36, 22.92], [-4.19, 10.46, 22.93], [-2.11, 10.51, 24.91], [-3.96, 8.47, 25.05], [4.17, 8.37, 7.43], [-6.27, 6.28, 7.55], [-0.0, 0.0, 9.5], [-6.28, 4.18, 9.5], [-0.01, 2.09, 9.5], [-6.28, 6.27, 11.5], [-0.01, 0.01, 11.65], [-6.27, 6.27, 14.11], [0.0, 0.0, 14.24], [-6.27, 6.27, 16.23], [0.0, 2.09, 16.23], [-6.27, 4.18, 16.23], [0.0, 0.0, 18.21], [-6.27, 6.27, 18.35], [-4.16, 12.51, 20.76], [-6.25, 6.29, 20.95], [-8.36, 4.18, 22.87], [-6.28, 4.16, 22.92], [0.02, 2.08, 22.85], [-6.36, 6.24, 24.91], [-0.06, 0.06, 24.93], [-0.01, 4.19, 7.43], [2.09, 6.28, 7.55], [-0.0, 4.18, 9.5], [2.09, 4.18, 9.5], [-0.01, 6.27, 9.5], [2.09, 6.27, 11.5], [-0.01, 4.19, 11.65], [2.09, 6.27, 14.11], [0.0, 4.18, 14.24], [2.09, 6.27, 16.23], [0.0, 6.27, 16.23], [2.09, 4.18, 16.23], [0.0, 4.18, 18.21], [2.09, 6.27, 18.35], [0.02, 4.19, 20.84], [2.08, 6.25, 20.95], [-0.01, 4.17, 22.98], [-6.26, 8.37, 23.08], [0.01, 6.25, 22.96], [2.15, 6.31, 24.89], [-0.11, 3.99, 25.05], [-0.01, 8.37, 7.43], [-2.09, 2.09, 7.55], [-0.0, 8.37, 9.5], [2.09, 8.36, 9.5], [-0.01, 10.46, 9.5], [-2.09, 2.09, 11.5], [-0.01, 8.37, 11.65], [-2.09, 2.09, 14.11], [0.0, 8.36, 14.24], [-2.09, 2.09, 16.23], [0.0, 10.45, 16.23], [2.09, 8.36, 16.23], [0.0, 8.36, 18.21], [-2.09, 2.09, 18.35], [-0.0, 8.37, 20.82], [-2.11, 2.11, 20.95], [0.01, 8.35, 22.96], [2.09, 8.37, 22.87], [0.0, 10.45, 23.06], [-2.06, 2.02, 24.9], [0.12, 8.2, 25.02], [0.27, 10.21, 48.62], [-2.86, 9.17, 48.44], [-0.76, 8.13, 46.23], [-1.82, 11.26, 46.22], [-2.86, 9.17, 46.22], [-2.86, 9.17, 43.99], [0.27, 10.22, 43.85], [-2.86, 9.17, 40.79], [0.27, 10.22, 40.65], [-1.82, 11.26, 38.41], [-0.77, 8.12, 38.41], [0.27, 10.22, 38.41], [0.27, 10.22, 36.17], [-2.86, 9.17, 36.03], [0.27, 10.22, 32.97], [-2.86, 9.17, 32.83], [-0.78, 8.16, 30.64], [-1.84, 11.26, 30.55], [-2.88, 9.16, 30.58], [-0.68, 3.03, 28.34], [0.28, 10.21, 28.2], [-1.82, 6.03, 48.62], [-4.95, 4.98, 48.44], [-2.85, 3.95, 46.23], [-3.91, 7.08, 46.22], [-4.95, 4.99, 46.22], [-4.95, 4.99, 43.99], [-1.82, 6.04, 43.85], [-4.95, 4.99, 40.79], [-1.82, 6.03, 40.65], [-3.91, 7.08, 38.41], [-2.86, 3.94, 38.41], [-1.82, 6.03, 38.41], [-1.82, 6.03, 36.17], [-4.95, 4.99, 36.03], [-1.82, 6.03, 32.97], [-4.95, 4.99, 32.83], [-2.86, 3.92, 30.61], [-3.94, 7.07, 30.61], [-4.94, 4.97, 30.55], [1.21, 7.19, 28.4], [-1.8, 6.05, 28.38], [-3.91, 12.3, 48.62], [1.32, 7.08, 48.44], [-4.94, 10.22, 46.23], [2.36, 9.17, 46.22], [1.32, 7.08, 46.22], [1.32, 7.08, 43.99], [-3.91, 12.31, 43.85], [1.32, 7.08, 40.79], [-3.91, 12.31, 40.65], [2.36, 9.17, 38.41], [-4.95, 10.22, 38.41], [-3.91, 12.31, 38.41], [-3.91, 12.31, 36.17], [1.32, 7.08, 36.03], [-3.91, 12.31, 32.97], [1.32, 7.08, 32.83], [-4.96, 10.24, 30.59], [2.4, 9.18, 30.58], [1.31, 7.1, 30.6], [-4.82, 4.87, 28.26], [-3.89, 12.27, 28.21], [-6.0, 8.12, 48.62], [-0.77, 2.89, 48.44], [-7.03, 6.04, 46.23], [0.27, 4.99, 46.22], [-0.77, 2.9, 46.22], [-0.77, 2.9, 43.99], [-6.0, 8.13, 43.85], [-0.77, 2.9, 40.79], [-6.0, 8.12, 40.65], [0.27, 4.99, 38.41], [-7.04, 6.03, 38.41], [-6.0, 8.13, 38.41], [-6.0, 8.12, 36.17], [-0.77, 2.9, 36.03], [-6.0, 8.12, 32.97], [-0.77, 2.9, 32.83], [-7.03, 6.01, 30.54], [0.3, 4.99, 30.64], [-0.75, 2.9, 30.58], [-3.0, 9.06, 28.34], [-6.03, 8.16, 28.18]], "largest_force_eV_per_A": 0.076}, "run_times": ["structure search with the learned potential PET-MAD and D3 (189 atoms): 280 s on 16 vCPUs (AMD EPYC).", "r²SCAN+rVV10 potentials and edges of a bulk crystal in our DFT code, 2 runs (7 atoms): 6 to 8 s each on 16 vCPUs (AMD EPYC, Intel Xeon).", "HSE06 band edges of a bulk crystal in our DFT code, 2 runs (7 atoms): 9 to 10 s each on 16 vCPUs (AMD EPYC).", "r²SCAN+rVV10 relaxation of a slab in our DFT code, 3 runs (84 to 189 atoms): 36 to 460 s each on 16 vCPUs (AMD EPYC, Intel Xeon).", "r²SCAN+rVV10 single point of a slab in our DFT code, 3 runs (84 to 189 atoms): 21 to 183 s each on 16 vCPUs (AMD EPYC)."]}